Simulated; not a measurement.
{"property": "nucleation of a metal on a surface: a small cluster, flat against heaped", "metal": "Re", "atoms": 6, "substrate": "Al(111)", "series": ["Re clusters on Al(111), by the number of atoms", "Clusters of 6 atoms on Al(111), by the metal", "Clusters of 6 Re atoms, by the substrate"], "slab": "The slab was cut from the bulk crystal, and its lowest 32 atoms are held. Its cell has 64 atoms.", "method": "Plane-wave PAW DFT, with a dipole correction, a 3×3 k-mesh and 0.15 eV of Gaussian smearing, from which the energies are extrapolated to none. r²SCAN+rVV10 (cutoff 450 eV) chose the structures. RPBE (420 eV) and PBEsol (420 eV) relaxed those again wherever they give a value, with no wider search. Each of these has its own lattice constant. In the DFT code each final energy had a search for lower electronic states with collinear spins, which doesn't try every magnetic order. There is no spin–orbit, zero-point or thermal term, and no vibrations were calculated. The free atom is in each method's lowest state, which needn't be the real atom's.", "search": "The learned potentials PET-MAD-S v1.6.0 and PET-OMat-S v1.0.0 (with D3) relaxed 200 random, grown and altered starts, and any that split or came within 4.3 Å of its periodic image was dropped. r²SCAN+rVV10 at 450 eV on a 2×2 k-mesh shifted off Γ began to relax 20 of their low structures, and went on with 8, of which 4 had the full settings. A potential also chose some of the relaxations' steps, but every structure here ends on DFT's own forces (at most 0.06 eV/Å, or 0.08 in the other relaxed methods).", "definitions": "A cluster is heaped if an atom sits on top of others, or stands over 1.2 Å above one and clearly further from the slab, so an upright one counts. Any other is called flat, and can be tilted, puckered or even three-dimensional. Either may be a saddle. One under which a bond of the slab has parted counts apart, as reacted. Reactions, alloying and defects weren't searched for. But for their difference, the energies are of the lower of flat and heaped, and a positive binding is a gain.", "known_errors": "This method missed our own marks against measurements. In r²SCAN+rVV10, dimers' binding on metals had a median error of 47% (0.09 eV; always guessing the measured median gives 34%), too strong in 6 of 14, with the right sign in 10 of 11 changes over 0.1 eV. Lone atoms' binding, nearly all on metals, had a median error of 26% (0.53 eV; always guessing the measured median gives 15%), too strong in 21 of 26, with the right sign in 48 of 62 changes over 0.1 eV. Whether the flat cluster of six is the lower gave the observed wetting in 50 of 59 pairs, and wrongly said 'wets' in 9 and 'does not wet' in 0, while guessing that metals alone are wetted gets 50. No nitride, silica or passivated face was among these. A search of twice the effort from another seed, on 25 random pairs of this sort, ended over 0.1 eV lower for 8 of 129 structures and as much higher for 1 (by at most 1.2 eV, or 11% of that one's binding against free atoms). It found 6 forms that the first hadn't, and missed 3. With a denser mesh (and a metal one layer thicker) or a wider sheet, the binding per atom of 12 clusters of four against free atoms moved by at most 0.09 eV (2%). Heaped less flat moved by at most 0.11 eV (10% of its mean size), but for one case whose new search missed the lowest heap, by 2.0 eV.", "doubts": ["Some of these results are doubtful; see the notes after them."], "forms_not_found": {"flat": "Of the flat structures that r²SCAN+rVV10 followed, 8 reacted with the surface."}, "structures_in_r²SCAN+rVV10": {"surface_cell_ang": [[11.28, 0.0], [5.64, 9.77]], "heaped": {"shape": "three-dimensional", "raised_atoms": 2, "distances_between_neighbours_ang": [2.34, 2.37, 2.38, 2.4, 2.42, 2.46, 2.5, 2.67, 2.86, 2.88, 2.93, 2.95], "each_atom's_nearest_in_the_slab_ang": ["Al 3.97", "Al 4.07", "Al 2.49, Al 2.58, Al 2.72", "Al 2.53, Al 2.55, Al 2.69", "Al 2.52, Al 2.53, Al 2.78, Al 2.85", "Al 2.47, Al 2.49, Al 2.71, Al 2.74"], "heights_over_the_clean_slab's_highest_atom_but_H_ang": [3.78, 3.69, 2.05, 1.84, 1.72, 1.72], "largest_move_of_a_slab_atom_but_H_ang": 0.64, "atoms'_Hirshfeld_moments_muB": [0.7, 0.7, -0.1, 0.0, 0.0, -0.1], "moment_of_the_cell_muB": 1.1, "work_function_eV": 4.16, "binding_within_the_cluster_lifted_off_and_frozen_eV": 20.8, "binding_of_that_frozen_cluster_to_the_slab_eV": 12.99, "distance_to_its_periodic_image_ang": 7.6, "atoms_from_its_middle_ang": ["Re -0.85 0.79 1.31", "Re 0.74 -1.01 1.22", "Re -0.02 2.33 -0.41", "Re 1.31 0.36 -0.63", "Re -1.30 -0.21 -0.75", "Re 0.12 -2.26 -0.75"], "nearest_slab_atoms_ang": ["Al 1.79 -2.61 -2.52", "Al -1.47 2.02 -2.41", "Al -1.72 -2.48 -2.42", "Al -3.11 -0.11 -2.49", "Al 0.22 -0.42 -2.77", "Al 3.05 -0.08 -2.44", "Al 1.58 2.32 -2.44", "Al 0.01 -4.70 -1.94", "Al 0.05 4.58 -1.93"]}, "reacted": {"shape": "three-dimensional", "distances_between_neighbours_ang": [2.46, 2.55, 2.64, 2.64, 2.72, 2.74, 2.8, 2.91, 2.96], "each_atom's_nearest_in_the_slab_ang": ["Al 2.59, Al 2.62, Al 2.62, Al 2.68, Al 2.73, Al 2.73", "Al 2.50, Al 2.61, Al 2.64, Al 2.65, Al 2.67, Al 2.67", "Al 2.55, Al 2.55, Al 2.58, Al 2.63, Al 2.65, Al 2.70", "Al 2.55, Al 2.62, Al 2.64, Al 2.67, Al 2.68, Al 2.70", "Al 2.59, Al 2.60, Al 2.66, Al 2.68", "Al 2.51, Al 2.60, Al 2.65, Al 2.72"], "heights_over_the_clean_slab's_highest_atom_but_H_ang": [1.06, -0.26, -0.23, -0.22, 1.89, 1.95], "slab_bonds_parted": {"Al–Al": 34}, "largest_move_of_a_slab_atom_but_H_ang": 3.91, "atoms'_Hirshfeld_moments_muB": [0.0, 0.0, 0.0, 0.0, 0.7, 0.6], "moment_of_the_cell_muB": 1.2, "work_function_eV": 4.46, "distance_to_its_periodic_image_ang": 6.7, "atoms_from_its_middle_ang": ["Re 0.35 1.69 0.36", "Re -1.85 -2.11 -0.96", "Re -1.78 0.80 -0.93", "Re 2.78 0.60 -0.92", "Re -0.97 -0.56 1.20", "Re 1.48 -0.42 1.25"], "nearest_slab_atoms_ang": ["Al -2.60 -3.15 -3.10", "Al 0.40 -0.68 -1.00", "Al -4.06 1.90 -0.66", "Al -2.58 1.90 -3.08", "Al 3.10 1.92 -3.08", "Al -1.72 3.32 -0.38", "Al 0.47 4.20 0.99", "Al -2.26 -2.78 1.63", "Al 2.73 1.86 1.43", "Al -3.99 -3.57 -0.62", "Al 2.10 3.24 -0.81", "Al 5.18 -0.14 -0.20", "Al 2.75 -2.00 -0.46", "Al 0.22 -3.14 -2.23", "Al -1.18 -0.64 -3.08", "Al -1.50 -4.64 -0.27", "Al 0.33 -2.82 0.69", "Al 1.79 -0.57 -3.11", "Al 0.31 1.81 -2.32", "Al -3.57 -0.61 0.52", "Al 4.66 2.52 -0.64", "Al -3.85 -0.60 -2.23", "Al 4.51 -0.53 -2.83"]}}, "lone_adatom": {"binding_against_the_free_atom_eV": {"r²SCAN+rVV10": 4.12, "RPBE": 3.85, "PBEsol": 5.09}, "in_r²SCAN+rVV10": {"each_atom's_nearest_in_the_slab_ang": ["Al 2.37, Al 2.37, Al 2.53, Al 2.62"], "heights_over_the_clean_slab's_highest_atom_but_H_ang": [1.55], "largest_move_of_a_slab_atom_but_H_ang": 0.43, "atoms'_Hirshfeld_moments_muB": [1.2], "moment_of_the_cell_muB": 1.2, "work_function_eV": 4.05}}, "free_atom's_unpaired_electrons": {"r²SCAN+rVV10": 5.0, "RPBE": 5.0, "PBEsol": 5.0}, "bulk_metal_cohesive_energy_eV": {"r²SCAN+rVV10": 7.96, "RPBE": 7.04, "PBEsol": 8.79}, "clean_slab_in_r²SCAN+rVV10": {"work_function_eV": 4.14}, "other_runs": "Those of the lone adatom, the clean slab and the other references are in this pair's record of two atoms, and each smaller cluster's in its own.", "notes_on_the_results": {"doubts": ["With 5 Re, a heaped structure that was about 0.7 eV lower on the rough settings didn't keep that form as it was relaxed further. So the heaped one that is left lies high, and the energies that would rest on it are left out.", "With 6 Re, a flat structure that was about 1.4 eV lower on the rough settings didn't keep that form as it was relaxed further. So the heaped one that is left lies high, and the energies that would rest on it are left out.", "With 6 Re, a heaped structure that was about 1.2 eV lower on the rough settings didn't keep that form as it was relaxed further. So the heaped one that is left lies high, and the energies that would rest on it are left out.", "With 6 Re a learned potential gave a lower structure that came too near its periodic image, such as an endless chain, so a larger cell may hold a lower and longer shape.", "With 2, 3, 5 and 6 Re a reacted structure lies lower in r²SCAN+rVV10, so the intact ones that the energies use are only metastable."]}, "run_times": ["search for a cluster's structures on the learned potential PET-MAD-S v1.6.0 (70 atoms): 872 s on 8 vCPUs (AMD EPYC).", "search for a cluster's structures on the learned potential PET-OMat-S v1.0.0 (70 atoms): 334 s on 8 vCPUs (Intel Xeon).", "r²SCAN+rVV10 points of a first look at a cluster (first steps chosen on PET-MAD-S v1.6.0, corrected to them), in the DFT code, 14 runs (70 atoms): 20 to 29 s each on one H100.", "r²SCAN+rVV10 points of a first look at a cluster (first steps chosen on PET-OMat-S v1.0.0, corrected to them), in the DFT code, 6 runs (70 atoms): 17 to 20 s each on one H100.", "r²SCAN+rVV10 points that relax a cluster (first steps chosen on PET-MAD-S v1.6.0, corrected to them), in the DFT code, 4 runs (70 atoms): 31 to 50 s each on one H100.", "r²SCAN+rVV10 points that relax a cluster (first steps chosen on PET-OMat-S v1.0.0, corrected to them), in the DFT code, 3 runs (70 atoms): 22 to 29 s each on one H100.", "r²SCAN+rVV10 points that relax a cluster, with the search for lower states (first steps chosen on PET-MAD-S v1.6.0, corrected to them), in the DFT code, 2 runs (70 atoms): 46 to 114 s each on one H100.", "r²SCAN+rVV10 points that relax a cluster, with the search for lower states, in the DFT code, 2 runs (70 atoms): 33 to 44 s each on one H100.", "r²SCAN+rVV10 points that relax a cluster, with the search for lower states (first steps chosen on PET-OMat-S v1.0.0, corrected to them), in the DFT code, 2 runs (70 atoms): 43 to 48 s each on one H100.", "RPBE points that relax a cluster, with the search for lower states (first steps chosen on PET-OMat-S v1.0.0, corrected to them), in the DFT code (70 atoms): 34 s on one H100.", "PBEsol points that relax a cluster, with the search for lower states (first steps chosen on PET-OMat-S v1.0.0, corrected to them), in the DFT code (70 atoms): 50 s on one H100.", "r²SCAN+rVV10 single points of a cluster lifted off its slab, with the search for lower states, in the DFT code (6 atoms): 24 s on one H100."]}